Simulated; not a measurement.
{"formula": "La2Co3Sn", "space_group": "R-3m", "property": "magnetocrystalline anisotropy and orbital moments", "method": {"name": "r²SCAN with spin–orbit coupling, in the projected form, by second variation, summed by tetrahedra, without the spins' canting", "program": "dft", "known_error": "On 20 ferromagnetic metals in our tests, given their measured structures and orders, it had the measured easy direction for 16 and the anisotropy constant within a factor of two for 10, but another order can reverse its sign. r²SCAN has no unique form for spins that can tilt. On 60 random magnets with small cells, in the DFT code but with smearing, older PAW data and coarser k-meshes, the spin–orbit part in its multicollinear form, which we trust less, differed from the projected form's by a median of 21%, and had the other sign for 6."}, "notes": ["The anisotropy is for 0 K, and includes the dipolar energy. We haven't tested the orbital moments against measurements.", "The remaining notes are on the crystal's structure and ground state.", "r²SCAN can give a metal moments that are too large, or that the real one lacks, and can choose the wrong order."], "caution": "The crystal's structure or ground state is in some doubt; see the notes after the results.", "values": {"anisotropy_constant_MJ_per_m3": -0.86, "anisotropy_energy_meV_per_magnetic_atom": -0.22, "easy_plane_at_right_angles_to": "c", "direction_is_clear_of_the_k_point_error": true, "field_that_turns_it_out_of_the_plane_T": 6.0, "spin_magnetisation_T": 0.36, "orbital_moments_μB": {"spins along c": {"La": -0.003, "Co": 0.093}, "spins along a": {"La": -0.023, "Co": 0.095}}}, "structure": {"cell": {"a": 5.419, "c": 14.192}, "sites": [["La", "6c", 0, 0, 0.3893], ["Co", "9d", 0.5, 0, 0.5], ["Sn", "3a", 0, 0, 0]], "relaxed_in": "r²SCAN", "starting_structure": "a guess, made by putting other elements into a known structure and scaling its cell"}, "ground_state": {"method": "r²SCAN", "program": "dft", "energy_above_hull_meV_per_atom": 309, "magnetic_order": "ferromagnetic"}, "notes_on_the_results": {"notes": ["Spin–orbit coupling is added to the collinear state by second variation. In r²SCAN the spin moments within atomic spheres are La −0.25, Co 1.77 μB.", "The spins lie in the plane at right angles to c. Along c they cost 0.216 meV per magnetic atom more, so K = −0.86 MJ/m³, to within about 0.05 from the k-points and how they are summed.", "In meV per magnetic atom, the energy along a less that along c is made of −0.177 from spin–orbit coupling in second variation with smearing, −0.023 from removing the smearing and −0.016 from the dipolar fields between the atoms (without a sample's shape). Half the change in each element's spin–orbit energy is La −0.245, Co +0.033, Sn +0.045. That splits what two elements cause together equally between them, and would add up to the first part if second order were exact.", "Orbital moments are means over a site's atoms, projected on orthogonalised (Löwdin) atomic orbitals, in second variation, and positive where parallel to the atom's spin.", "As a magnet it has no easy axis, and so no magnetic hardness.", "The dipolar part is summed over the spin density of the run without spin–orbit coupling. It leaves out each atom's field on itself, taking an atom to be all the points that lie nearest to it. With touching spheres as the atoms, it would be −0.015 meV per magnetic atom, in place of −0.016.", "In its projected form, r²SCAN sees the spin density only along the direction that is being tested, so a tilt of the spins away from that direction has no exchange field. Symmetry lets the spins cant when they lie along some of these directions. The projected form leaves out the energy of that canting, which can exceed the whole anisotropy, and reverse its sign.", "The finest k-mesh has 2,744 points. The directions' energies are summed on it by tetrahedra, which have no smearing but converge more slowly with the k-mesh. The density, the spin and orbital moments and the elements' shares have a Gaussian smearing of 0.1 eV. The PAW data and the cutoff, of 561 eV, are the defaults of the DFT code.", "The remaining notes are on the crystal's structure and ground state.", "The crystal's relaxation moved far from the starting structure."]}, "run_times": {"this_property": ["r²SCAN single point (6 atoms, 7×7×7 k-mesh, spin-polarised): 18 s on 4 vCPUs (Intel Xeon).", "NumPy and SciPy, dipolar sum over the spin density: 2 s on 4 vCPUs (Intel Xeon).", "r²SCAN single point with force-theorem magnetic anisotropy, continued from the converged state (6 atoms, 7×7×7 k-mesh, 14×14×14 k-mesh for the non-self-consistent bands, spin-polarised): 2.2 min on 4 vCPUs (Intel Xeon).", "Together these used 10 vCPU-minutes."]}}